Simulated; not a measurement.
{"reaction": "W(CH3)6 + AlCl3 → W(CH3)5Cl + Al(CH3)Cl2", "what": "Exchange of ligands in the gas: CH3 on W changes places with Cl on the Al of AlCl3.", "about": "One reaction of two uncharged molecules in the gas. The first is a precursor for atomic layer or chemical vapour deposition, a fragment of one or the product of its earlier exchanges, and the other a co-reactant, etchant, by-product or radical that it may meet. Such reactions run where doses overlap, and are only analogues of those on a surface. The reaction was listed by rule, so the same pair may react faster in another way, and its molecules may never have been made. Each is taken as a monomer, though some, such as BH3 and many of Al's, dimerise. Formulas show which atoms are joined, and no multiple bonds.", "method": {"program": "PySCF 2.15.1, in Gaussian basis sets with density fitting. Elements beyond Kr have scalar-relativistic core potentials, and lighter ones no relativity.", "search": "The learned potential OrbMol-v2 searched each molecule's shapes, conformers and spins. It sought the path from random guesses with the bonds half made, and by drawing the free molecules together, and followed each saddle down on both sides. Isomers of one complex are taken to interconvert freely.", "structures": "The lowest few forms of each molecule and the lowest path's saddles were relaxed in ωB97X-D3(BJ), in def2-TZVP with def2-SVP on C and H. So were that path's intermediates, and the reactants' complex and the deepest one where the potential binds them by over 34 kJ/mol, in one whole spin. That functional also gave the harmonic vibrations (by finite differences), the dipoles, the Mayer bond orders and the Hirshfeld charges, whose free atoms are spherical, spin-restricted Hartree–Fock ones. A structure that is marked as repeated is ωB97X-V's instead, as are its vibrations.", "energies": "Single points on those structures in def2-TZVPD, with no counterpoise correction. ωB97M-V is the main method, and each molecule has the spin that is lowest in it. Open shells are unrestricted, and so is a singlet saddle, pair's complex or molecule with a partly filled d shell, where ωB97X-D3(BJ) finds that lower. Those states were tested for stability only in that functional, from which the others start. The d⁰ molecules of Cr, Ru and Os were tested too, unless a doubt says otherwise, but are taken as open shells only where all four functionals prefer that by 8 kJ/mol or more, since exact exchange favours it. Other singlet molecules are restricted and untested. r²SCAN has no exact exchange, and usually puts barriers too low. Spin–orbit coupling is left out, but for the levels of free O, OH and halogen atoms, which are from separate first-order PBE0 runs in our DFT code.", "CCSD(T)": "On restricted Hartree–Fock orbitals with a frozen core, in def2-TZVPP, plus MP2's change on going to def2-QZVPP. It isn't extrapolated to a complete basis. Transition metals' outer s and p shells, and the d shells of Ga to Br and In to I, are correlated in these valence bases with no counterpoise correction, which overbinds their saddles and complexes (by up to 26 kJ/mol, or 39%, in a few tests in MP2).", "thermal_terms": "Ideal gases at 1 bar, of rigid rotors with unscaled harmonic vibrations, each in one conformer. The entropy of modes under about 100 cm⁻¹ is damped by Grimme's formula. All the methods share these terms.", "rates": "Transition-state theory from the free reactants over each saddle, with Eckart's tunnelling. That is in series with their meeting, as hard spheres 5 Å across, and with the products' parting, by detailed balance with such a meeting (or for a single product, with its falling apart at kT/h). They're forward rates, in the limit of high pressure, with any complex in a steady state. An error of 10 kJ/mol changes one eightfold at 300 °C. The shared entropies' error can be tenfold too, and isn't in the spread."}, "known_errors": ["Against measurements on small molecules, ωB97M-V missed three of our five marks. Its reaction enthalpies are off by 7 kJ/mol on average (8%) in 27 cases with no transition metal, which passed, and by 20 (24%) in 14 with one, which missed. Its 16 rates of abstraction are off threefold on average, which passed. Its 12 other rates are off twentyfold, and their changes between like cases by 106%, which missed. The worst are its only two of transition metals: Ti(NMe2)4 with NH3 is ten million times too slow, for no known reason, and Fe(CO)4 with H2, which changes spin, 20,000 times too fast. Its 20 activation energies are off by 7 kJ/mol (42%), which missed. In that order CCSD(T), which lacks that Ti case, is off by 6%, 16%, elevenfold, eightfold and 21%. Four more cases have no calculated rate. Nearly all the rates are of silanes and germanes, and none is of Mo, W, Ru, Rh or Ir, nor of an exchange between centres, a silylation, an addition to an oxo or a transfer of O.", "In 47 random cases with a rate, most of them small, a separate search from other random starts gave one over ten times higher in 1 (2%), by 300,000 times, and over ten times lower in 2.", "DFT refines only the potential's lowest saddle for a stage, unless that fails. "], "molecules": {"W(CH3)6": {"spin": "singlet", "reacting_bonds": ["W–C 2.13 Å, order 1.09"], "charges_e": ["W +0.64"], "dipole_D": 1.19, "symmetry_number": 3}, "AlCl3": {"spin": "singlet", "reacting_bonds": ["Al–Cl 2.07 Å, order 1.27"], "charges_e": ["Al +0.54"], "dipole_D": 0.0, "symmetry_number": 6}, "W(CH3)5Cl": {"spin": "singlet", "reacting_bonds": ["W–Cl 2.32 Å, order 1.06"], "charges_e": ["W +0.63"], "dipole_D": 1.7, "symmetry_number": 1}, "Al(CH3)Cl2": {"spin": "singlet", "reacting_bonds": ["Al–C 1.93 Å, order 1.13"], "charges_e": ["Al +0.56"], "dipole_D": 2.13, "symmetry_number": 2}}, "reaction_enthalpy_at_298_K_kJ_mol": {"ωB97M-V": -15.8, "PW6B95-D3(BJ)": -20.2, "PBE0-D3(BJ)": -20.0, "r²SCAN-D4": -18.4, "CCSD(T)": -12.4, "range": "7.8 kJ/mol, 45% of their mean size", "signs": "agree"}, "of_which_zero_point_kJ_mol": 1.0, "reaction_entropy_at_298_K_J_mol_K": 20.4, "ωB97M-V_reaction_free_energy_at_1_bar_kJ_mol": {"100 °C": -23.0, "200 °C": -24.4, "300 °C": -25.7, "400 °C": -26.9}, "paths": [{"whole_spin": "singlet", "tries": 64, "path": "The lowest found. A lower one may exist.", "stages": [{"repeated": "So it was repeated in ωB97X-V, which gave any structure and vibrations here.", "no_barrier": "On the potential the free reactants can fall together into the products' complex with no barrier. ωB97X-V single points at 20 places on that approach, from +3 to -83 kJ/mol over those molecules in their lowest spins (with the zero of the first run), show none over 4 kJ/mol, though one between two of them wouldn't show, and that functional and basis tend to bind more than ωB97M-V does."}], "lowest_complexes_found": [{"what": "the products' complex", "enthalpy_over_the_free_reactants_at_298_K_kJ_mol": {"ωB97M-V": -113.9, "PW6B95-D3(BJ)": -120.9, "PBE0-D3(BJ)": -111.2, "r²SCAN-D4": -107.6, "range": "13.3 kJ/mol, 12% of their mean size", "signs": "agree"}, "entropy_at_298_K_J_mol_K": -186.3, "parting": ["W–C 4.91 Å, order 0.00", "Al–Cl 2.23 Å, order 0.75"], "forming": ["W–Cl 2.68 Å, order 0.47", "Al–C 1.93 Å, order 1.13"], "other_bonds_between_the_two": ["W–Cl 2.68 Å, order 0.47"], "charge_on_the_first_reactants_atoms_e": 0.04}, {"what": "the reactants' complex", "enthalpy_over_the_free_reactants_at_298_K_kJ_mol": {"ωB97M-V": -52.5, "PW6B95-D3(BJ)": -58.2, "PBE0-D3(BJ)": -62.0, "r²SCAN-D4": -57.2, "range": "9.5 kJ/mol, 17% of their mean size", "signs": "agree"}, "entropy_at_298_K_J_mol_K": -156.7, "parting": ["W–C 2.23 Å, order 0.87", "Al–Cl 2.11 Å, order 1.15"], "forming": ["W–Cl 5.11 Å, order 0.00", "Al–C 2.23 Å, order 0.47"], "charge_on_the_first_reactants_atoms_e": 0.32}]}], "rates": {"no_saddle": "The methods enter only by the reaction's free energy, so their agreement says nothing of the rate's error.", "°C": [100, 200, 300, 400], "log10_rate_constant_cm3_per_molecule_and_s": {"hard spheres": [-9.6, -9.6, -9.5, -9.5]}, "ωB97M-V_log10_chance_per_collision": [0.0, 0.0, 0.0, 0.0], "ωB97M-V_limited_at_300_°C_by": "the reactants' meeting, so this is only a ceiling, and the need to line up can make the real rate far lower"}, "run_times": ["search over shapes, conformers and spins, with the learned potential OrbMol-v2 (25 atoms): 59 s on 16 vCPUs (Intel Xeon).", "ωB97X-D3(BJ) relaxations and vibrations, and single points in four functionals, in PySCF, 2 runs (22 to 25 atoms): 1,508 to 1,721 s each on 8 vCPUs (AMD EPYC).", "search over shapes, conformers and spins, with the learned potential OrbMol-v2, 3 runs (4 to 22 atoms): 13 to 93 s each on 4 vCPUs (AMD EPYC).", "ωB97X-D3(BJ) relaxations and vibrations, and single points in four functionals, in PySCF, 2 runs (4 to 7 atoms): 68 to 96 s each on 4 vCPUs (AMD EPYC).", "search for a reaction's path, with the learned potential OrbMol-v2 (29 atoms): 1,379 s on 16 vCPUs (AMD EPYC).", "ωB97X-D3(BJ) single points along a path, and a saddle search from its top, in PySCF (29 atoms): 8,857 s on 16 vCPUs (Intel Xeon).", "ωB97X-V single points along a path, in PySCF (29 atoms): 925 s on 32 vCPUs (AMD EPYC).", "ωB97X-D3(BJ) relaxation of a complex, its vibrations, and single points in four functionals, in PySCF, 2 runs (29 atoms): 3,052 to 3,693 s each on 16 vCPUs (AMD EPYC).", "CCSD(T) in a triple-zeta basis, and MP2 in that and a quadruple-zeta one, in PySCF, 2 runs (22 to 25 atoms): 4,880 to 7,161 s each on 32 vCPUs (Intel Xeon).", "CCSD(T) in a triple-zeta basis, and MP2 in that and a quadruple-zeta one, in PySCF (4 atoms): 81 s on 4 vCPUs (AMD EPYC).", "CCSD(T) in a triple-zeta basis, and MP2 in that and a quadruple-zeta one, in PySCF (7 atoms): 114 s on 8 vCPUs (AMD EPYC)."]}